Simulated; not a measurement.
{"series": "Adsorption of the radicals CH3, NH2, OH and F on fluorinated monoclinic HfO₂(-111), with 18.3 F per nm²", "what_changes": "the element", "about": "These values are gathered from the members' own records, and the series may have further members that aren't given here. A pair of members is compared in the methods that have both. The methods disagree on it if two put it in opposite orders, each by more than any stated margin, and it's otherwise too close to tell if one is within that margin. Signs are counted likewise. A percentage is null where the mean size is within the margin. Agreement between methods doesn't show that they're right.", "quantities": [{"quantity": "adsorption energy, in eV", "methods_and_checks": ["Plane-wave PAW DFT, with one adsorbate in a periodic slab's cell. A learned potential proposed the poses, r²SCAN+rVV10 relaxed the best, and the other functionals took its lowest structure, which they relaxed again on metals and left as it was elsewhere, so another form may be lower in them. Each value is for the lowest structure found in which the adsorbate stays whole, counted from the clean slab and the free adsorbate, and is negative for binding. A member that reacted in every start, or in effect in its lowest structure, is missing. Reactions weren't searched for and no barrier was calculated, so a member with no remark on a lower product may be only metastable too. Members can also differ in their cell, as each one's coverage shows, and unlike surfaces in their slab's thickness and in how fully they're ended."], "members": [{"member": "CH3", "note": "0.8 per nm²; C partly bonded to the surface's Hf at 3.18 Å; counted from a metastable form of the clean slab; its class is unchecked against measurements", "r²SCAN+rVV10": -0.32, "rev-vdW-DF2": -0.26, "RPBE-D3": -0.2, "HSE06-D3": -0.33, "ωB97M-V": -0.33}, {"member": "NH2", "note": "0.8 per nm²; N bonded to the surface's Hf at 2.35 Å, with 1 Hf–F bond of the slab opened; counted from a metastable form of the clean slab; its class is unchecked against measurements", "r²SCAN+rVV10": -1.18, "rev-vdW-DF2": -1.04, "RPBE-D3": -0.83, "HSE06-D3": -1.14, "ωB97M-V": -1.14}, {"member": "OH", "note": "0.8 per nm²; O bonded to the surface's Hf at 2.07 Å, with 3 Hf–O and 2 Hf–F bonds of the slab opened, reaching below the outermost atoms; counted from a metastable form of the clean slab; its class is unchecked against measurements", "r²SCAN+rVV10": -0.9, "rev-vdW-DF2": -1.2, "RPBE-D3": -1.17, "HSE06-D3": -0.7, "ωB97M-V": -0.61}, {"member": "F", "note": "0.8 per nm²; F bonded to the surface's Hf at 2.06 Å, with 4 Hf–O and 2 Hf–F bonds of the slab opened, reaching below the outermost atoms; counted from a metastable form of the clean slab; its class is unchecked against measurements", "r²SCAN+rVV10": -2.05, "rev-vdW-DF2": -2.39, "RPBE-D3": -2.37, "HSE06-D3": -1.74, "ωB97M-V": -1.54}], "agreement": {"margin": 0.05, "all methods": {"on_each_member's_sign": {"agree": 4, "disagree": 0}, "on_each_pair's_order": {"agree": 5, "disagree": 1}}, "rev-vdW-DF2 against r²SCAN+rVV10": {"on_each_member's_sign": {"agree": 4, "disagree": 0}, "on_each_pair's_order": {"agree": 5, "disagree": 1}, "mean_difference": -0.11, "mean_absolute_difference_as_percent_of_the_mean_size": 18.9, "mean_absolute_difference_in_changes_between_members_as_percent_of_their_mean_size": 32.9}, "RPBE-D3 against r²SCAN+rVV10": {"on_each_member's_sign": {"agree": 4, "disagree": 0}, "on_each_pair's_order": {"agree": 5, "disagree": 1}, "mean_difference": -0.03, "mean_absolute_difference_as_percent_of_the_mean_size": 23.8, "mean_absolute_difference_in_changes_between_members_as_percent_of_their_mean_size": 43.9}, "HSE06-D3 against r²SCAN+rVV10": {"on_each_member's_sign": {"agree": 4, "disagree": 0}, "on_each_pair's_order": {"agree": 6, "disagree": 0}, "mean_difference": 0.135, "mean_absolute_difference_as_percent_of_the_mean_size": 12.6, "mean_absolute_difference_in_changes_between_members_as_percent_of_their_mean_size": 20.5}, "ωB97M-V against r²SCAN+rVV10": {"on_each_member's_sign": {"agree": 4, "disagree": 0}, "on_each_pair's_order": {"agree": 6, "disagree": 0}, "mean_difference": 0.207, "mean_absolute_difference_as_percent_of_the_mean_size": 19.1, "mean_absolute_difference_in_changes_between_members_as_percent_of_their_mean_size": 33.1}}}]}